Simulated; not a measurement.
{"property": "how strain changes a point defect's energies", "host": "α-Al2O3", "formula": "Al2O3", "defect": "Si on a site of Al paired with an interstitial H", "symbol": "Si_Al–H_i", "method": "Plane-wave PAW DFT, in a supercell of 190 sites with one k-point away from Γ, Gaussian smearing of 0.01 eV and no symmetry, at 0 K and without vibrations, dispersion or spin–orbit coupling. Each charge starts from its own lowest site, structure and spin, which a search of many sites, rebonded shapes and random moves had found in r²SCAN and HSE06, without strain and with an older build. HSE06 relaxed the atoms to 0.005 eV/Å without strain, and to 0.01 at each strain of the series. DD-r²SCAN and r²SCAN each moved the atoms again, without strain. Each method has its own lattice and elastic constants, and its cutoff's middle is 510 eV in HSE06, 570 eV in DD-r²SCAN and 570 eV in r²SCAN. DD-r²SCAN is a dielectric-dependent global hybrid on r²SCAN, whose 32.2% of exact exchange is the inverse of r²SCAN's optical permittivity. G₀W₀ gives only the slope of the host's gap, on r²SCAN's orbitals and lattice and among 4×4×4 k-points. Each relaxed cell was searched for lower electronic states, with an open shell's net spin held. A strained one starts from the unstrained structure and magnetic order, so another form may come lower under strain. Dipoles come from the stress less the perfect supercell's, averaged over the defect's own symmetry. Charged formation energies have Kumagai and Oba's correction, with r²SCAN's static permittivity and its slope in the strain. Their dipoles take the band edge's own slope, in place of the program's estimated offset.", "known_error": "Against measurements, and as a share of their mean size, HSE06 missed the volumes of 12 dopants in Si, Ge, GaAs and diamond by 20% on average, the pressure shifts of 16 levels in Si, Ge, GaAs and InP by 19%, and the traceless dipoles of 6 defects in Si and diamond by 26%, with every clear sign right. Most of those levels' shifts are largely the band's own. No other host was checked, and so no oxide or nitride.", "definitions": "Strain and stress are positive in tension. The conventional cell's a lies along x and its b in the plane of x and y, and tensors are listed as xx, yy, zz, yz, xz and xy. The elastic dipole is minus the formation energy's slope in the strain, with the atoms' chemical potentials fixed. The relaxation volume is that energy's slope in the pressure, where 1 Å³ is 6.24 meV/GPa. It's the crystal's change of volume at a fixed number of sites. An atom's listed neighbours are only its nearest, and may leave out bonds that are over about a tenth longer. A charged defect's values depend on where its electrons go, and have the Fermi level tied to the valence band's top unless they name the conduction band. Where a strain splits either edge, dipoles and slopes take its mean, while the series takes the highest valence state and the lowest conduction one. Under biaxial strain the crystal is a film on the named plane with a free face, and under uniaxial stress a bar along the named direction with free sides, both by linear elasticity. Slopes are for the printed orientation under each equivalent plane or direction. The series takes at each sign the one that lowers the energy most, as if the defect could turn. Each charge is oriented and turned by itself, so the difference of two charges' printed slopes needn't be a level's. The values hold only for the printed form and its copies under the host's symmetry. Any form on an unlike site or along an unlike bond wasn't strained, though it can lie close in energy and have slopes of the other sign.", "notes": ["At the charge +2: In the search this pair lay above its separated parts at every Fermi level, so it isn't bound, and would last only while they can't move.", "By the search it can also take the charge -2, at which it wasn't strained.", "All the methods share a supercell and k-point that needn't have the host's symmetry. Where an unpaired electron has nearly equal orbitals to choose from, that can pick one or turn the dipole."], "host_crystal": {"space_group": "R-3c", "a_b_c_Å": {"HSE06": [4.753, 4.753, 12.98], "DD-r²SCAN": [4.719, 4.719, 12.89], "r²SCAN": [4.759, 4.759, 12.996]}, "volume_per_atom_Å3": {"HSE06": 8.46, "DD-r²SCAN": 8.29, "r²SCAN": 8.5}, "bulk_modulus_GPa": {"HSE06": 258, "DD-r²SCAN": 277, "r²SCAN": 255}, "elastic_constants_in_HSE06_GPa": {"C11": 500, "C12": 166, "C13": 121, "C14": 21, "C24": -21, "C33": 503, "C44": 150, "C56": 21, "C66": 167}, "band_gap_eV": {"HSE06": 8.17, "DD-r²SCAN": 10.51, "r²SCAN": 7.15}, "gap_under_pressure_meV_per_GPa": {"HSE06": 51.3, "DD-r²SCAN": 50.2, "r²SCAN": 49.6, "G₀W₀": 56.8}, "dipole_to_add_per_unit_charge_for_the_conduction_band_in_HSE06_eV": [17.6, 17.6, 5.3, 0.0, 0.0, 0.0]}, "states": [{"charge": 2, "net_spin_μB": 0, "structure_in_HSE06": {"point_group_within_0.1_Å": "1", "in_words": "One Si has 6 O at 1.76 to 1.85 Å, and lies on a site of Al, which in the perfect crystal has 6 neighbours at a mean 1.91 Å. One H lies between the sites, with 1 O at 0.99 Å.", "nearest_atoms_Å": ["Si 0.34 -0.33 -1.13", "H -0.34 0.33 1.13", "O -0.45 0.97 1.88", "O -1.20 -0.36 -0.21", "O 1.16 -1.62 -0.25", "O 1.03 1.05 -0.26", "O 1.73 -0.33 -2.32", "O -0.39 -1.54 -2.30", "O -0.38 0.89 -2.32"]}, "Bader_charges_and_volumes_in_HSE06": "Si +3.31 e and 2.6 Å³; H +0.63 e and 1.1 Å³; the perfect host's Al +2.59 e and 3.1 Å³; the perfect host's O -1.72 e and 12.0 Å³", "elastic_dipole_eV": {"HSE06": [-2.2, -6.0, 13.7, -2.4, 0.9, -0.3], "DD-r²SCAN": [-2.6, -6.5, 14.0, -2.5, 1.0, -0.2], "r²SCAN": [-1.8, -5.7, 14.3, -2.4, 0.9, -0.2]}, "relaxation_volume_Å3": {"HSE06": 1.4, "DD-r²SCAN": 1.2, "r²SCAN": 1.7}, "relaxation_volume_with_the_Fermi_level_at_the_conduction_band_Å3": {"HSE06": 17.8, "DD-r²SCAN": 17.3, "r²SCAN": 17.6}, "slopes_of_the_formation_energy": {"meV_per_%_of_biaxial_strain": {"(0 0 1)": {"HSE06": 148, "DD-r²SCAN": 158, "r²SCAN": 143}}, "meV_per_%_of_strain_under_uniaxial_stress": {"[1 0 0]": {"HSE06": 22, "DD-r²SCAN": 26, "r²SCAN": 21}, "[0 1 0]": {"HSE06": 63, "DD-r²SCAN": 67, "r²SCAN": 61}, "[1 1 0]": {"HSE06": 71, "DD-r²SCAN": 75, "r²SCAN": 69}}}}, {"charge": 0, "net_spin_μB": 0, "structure_in_HSE06": {"point_group_within_0.1_Å": "1", "in_words": "One Si has 1 H at 1.39 Å and 5 O at 1.75 to 1.94 Å, and lies 0.27 Å from a site of Al, which in the perfect crystal has 6 neighbours at a mean 1.91 Å. One H lies between the sites, with 1 Si at 1.39 Å. One O has 3 Al at 1.74 to 1.81 Å and 1 H at 1.75 Å, and lies 0.56 Å from a site of O, which in the perfect crystal has 4 neighbours at a mean 1.91 Å.", "nearest_atoms_Å": ["H -0.17 0.28 0.48", "Si -0.59 0.90 -0.69", "O 0.76 -1.18 0.21", "Al -0.42 -2.13 1.05", "O -1.18 1.99 -1.93", "Al 1.92 -0.72 -1.09", "Al 1.97 -0.80 1.52", "O -2.23 0.71 0.07", "O 0.26 2.33 0.11", "O -1.17 -0.50 -1.91", "O 0.93 0.72 -1.88"]}, "Bader_charges_and_volumes_in_HSE06": "Si +3.16 e and 3.0 Å³; H -0.67 e and 5.2 Å³; O -1.70 e and 10.8 Å³", "elastic_dipole_eV": {"HSE06": [11.3, 19.0, 1.6, -4.6, 2.3, -7.1], "DD-r²SCAN": [11.8, 19.8, 1.0, -4.7, 2.4, -7.5], "r²SCAN": [11.4, 19.1, 1.4, -4.5, 2.2, -7.1]}, "relaxation_volume_Å3": {"HSE06": 6.4, "DD-r²SCAN": 6.1, "r²SCAN": 6.5}, "slopes_of_the_formation_energy": {"meV_per_%_of_biaxial_strain": {"(0 0 1)": {"HSE06": -296, "DD-r²SCAN": -311, "r²SCAN": -299}}, "meV_per_%_of_strain_under_uniaxial_stress": {"[1 0 0]": {"HSE06": -62, "DD-r²SCAN": -67, "r²SCAN": -64}, "[0 1 0]": {"HSE06": -208, "DD-r²SCAN": -219, "r²SCAN": -210}, "[1 1 0]": {"HSE06": -41, "DD-r²SCAN": -43, "r²SCAN": -43}}}}, {"charge": -1, "net_spin_μB": 1, "structure_in_HSE06": {"point_group_within_0.04_Å": "3", "in_words": "One Si has 1 H at 1.41 Å and 3 O at 1.80 Å, and lies 0.62 Å from a site of Al, which in the perfect crystal has 6 neighbours at a mean 1.91 Å. One H lies between the sites, with 1 Si at 1.41 Å and 1 Al at 1.77 Å. The largest moments, in μB, are 0.48 on Si.", "nearest_atoms_Å": ["Si 0.00 0.00 0.70", "H 0.00 0.00 -0.70", "Al 0.00 0.00 -2.47", "O 0.98 1.49 0.47", "O -1.78 0.10 0.47", "O 0.80 -1.59 0.47"]}, "Bader_charges_and_volumes_in_HSE06": "Si +2.46 e and 5.9 Å³; H -0.78 e and 4.6 Å³", "elastic_dipole_eV": {"HSE06": [20.1, 20.1, 8.8, 0.0, 0.0, 0.0], "DD-r²SCAN": [21.2, 21.2, 9.8, 0.0, 0.0, 0.0], "r²SCAN": [20.2, 20.2, 8.8, 0.0, 0.0, 0.0]}, "relaxation_volume_Å3": {"HSE06": 10.0, "DD-r²SCAN": 9.9, "r²SCAN": 10.1}, "relaxation_volume_with_the_Fermi_level_at_the_conduction_band_Å3": {"HSE06": 1.8, "DD-r²SCAN": 1.9, "r²SCAN": 2.2}, "slopes_of_the_formation_energy": {"meV_per_%_of_biaxial_strain": {"(0 0 1)": {"HSE06": -360, "DD-r²SCAN": -376, "r²SCAN": -362}}, "meV_per_%_of_strain_under_uniaxial_stress": {"[1 0 0], [0 1 0], [1 1 0]": {"HSE06": -126, "DD-r²SCAN": -133, "r²SCAN": -128}}}}], "levels": [{"transition": "(+2/0)", "above_the_valence_band_eV": {"HSE06": 5.05, "DD-r²SCAN": 6.21, "r²SCAN": 4.18}, "growth_of_its_distance_from_the_valence_band_meV_per_GPa": {"HSE06": 16, "DD-r²SCAN": 15, "r²SCAN": 15}, "growth_of_its_distance_from_the_conduction_band_meV_per_GPa": {"HSE06": 36, "DD-r²SCAN": 35, "r²SCAN": 34}}, {"transition": "(0/-1)", "above_the_valence_band_eV": {"HSE06": 6.48, "DD-r²SCAN": 7.65, "r²SCAN": 5.52}, "growth_of_its_distance_from_the_valence_band_meV_per_GPa": {"HSE06": 22, "DD-r²SCAN": 24, "r²SCAN": 23}, "growth_of_its_distance_from_the_conduction_band_meV_per_GPa": {"HSE06": 29, "DD-r²SCAN": 26, "r²SCAN": 27}}], "agreement_of_the_methods": "Each of the defect's volumes and slopes has 3 methods. Of the 19 that aren't close to zero, they agree on every sign, and their range is a median 6% of the largest size. They agree on the order of the charges' volumes.", "series_in_HSE06": {"hydrostatic_pressure": {"volume_change_%": [-1.5, 0.0, 1.5], "pressure_GPa": [3.99, 0.0, -3.74], "band_gap_eV": [8.369, 8.17, 7.973], "charge_+2": {"change_in_formation_energy_meV": [34, 0, -34], "the_same_at_the_conduction_band_meV": [432, 0, -428], "mean_distance_from_Si_to_its_6_nearest_O_Å": [1.801, 1.808, 1.815], "mean_distance_from_H_to_its_1_nearest_O_Å": [0.989, 0.988, 0.987]}, "charge_0": {"change_in_formation_energy_meV": [151, 0, -158], "mean_distance_from_Si_to_its_1_nearest_H_Å": [1.393, 1.39, 1.388], "mean_distance_from_H_to_its_1_nearest_Si_Å": [1.393, 1.39, 1.388]}, "charge_-1": {"change_in_formation_energy_meV": [241, 0, -240], "mean_distance_from_Si_to_its_1_nearest_H_Å": [1.405, 1.407, 1.408], "mean_distance_from_H_to_its_1_nearest_Si_Å": [1.405, 1.407, 1.408]}, "(+2/0)_above_the_valence_band_eV": [5.108, 5.05, 4.988], "(0/-1)_above_the_valence_band_eV": [6.567, 6.476, 6.394]}, "biaxial_strain_on_(0 0 1)": {"strain_%": [-2.0, -1.0, 0.0, 1.0, 2.0], "stress_GPa": [-13.01, -6.29, 0.0, 5.88, 11.37], "volume_change_per_unit_strain": 1.52, "band_gap_eV": [8.594, 8.408, 8.17, 7.843, 7.519], "rise_of_the_valence_top_beyond_its_mean_slope_meV": [222, 88, 0, -2, -6], "charge_+2": {"change_in_formation_energy_meV": [140, 25, 0, 142, 274], "the_same_at_the_conduction_band_meV": [988, 501, 0, -512, -1028], "mean_distance_from_Si_to_its_6_nearest_O_Å": [1.793, 1.801, 1.808, 1.815, 1.822], "mean_distance_from_H_to_its_1_nearest_O_Å": [0.986, 0.987, 0.988, 0.989, 0.99]}, "charge_0": {"change_in_formation_energy_meV": [607, 300, 0, -292, -576], "mean_distance_from_Si_to_its_1_nearest_H_Å": [1.389, 1.389, 1.39, 1.391, 1.394], "mean_distance_from_H_to_its_1_nearest_Si_Å": [1.389, 1.389, 1.39, 1.391, 1.394]}, "charge_-1": {"change_in_formation_energy_meV": [491, 270, 0, -358, -714], "mean_distance_from_Si_to_its_1_nearest_H_Å": [1.402, 1.404, 1.407, 1.409, 1.411], "mean_distance_from_H_to_its_1_nearest_Si_Å": [1.402, 1.404, 1.407, 1.409, 1.411]}, "(+2/0)_above_the_valence_band_eV": [5.283, 5.187, 5.05, 4.832, 4.625], "(0/-1)_above_the_valence_band_eV": [6.36, 6.447, 6.476, 6.41, 6.338]}, "uniaxial_stress_along_[1 0 0]_unless_another_is_named": {"strain_%": [-1.0, 0.0, 1.0], "stress_GPa": [-4.3, 0.0, 4.23], "volume_change_per_unit_strain": 0.53, "band_gap_eV": [8.242, 8.17, 8.053], "rise_of_the_valence_top_beyond_its_mean_slope_meV": [40, 0, 0], "charge_+2": {"direction": ["[1 1 0]", null, "[1 0 0]"], "change_in_formation_energy_meV": [8, 0, 19], "the_same_at_the_conduction_band_meV": [152, 0, -215], "mean_distance_from_Si_to_its_6_nearest_O_Å": [1.805, 1.808, 1.81], "mean_distance_from_H_to_its_1_nearest_O_Å": [0.988, 0.988, 0.989]}, "charge_0": {"direction": ["[1 1 0]", null, "[0 1 0]"], "change_in_formation_energy_meV": [39, 0, -211], "mean_distance_from_Si_to_its_1_nearest_H_Å": [1.388, 1.39, 1.389], "mean_distance_from_H_to_its_1_nearest_Si_Å": [1.388, 1.39, 1.389]}, "charge_-1": {"change_in_formation_energy_meV": [84, 0, -128], "mean_distance_from_Si_to_its_1_nearest_H_Å": [1.406, 1.407, 1.407], "mean_distance_from_H_to_its_1_nearest_Si_Å": [1.406, 1.407, 1.407]}, "(+2/0)_above_the_valence_band_eV": [5.065, 5.05, 4.934], "(0/-1)_above_the_valence_band_eV": [6.521, 6.476, 6.56]}}, "run_times": ["HSE06 relaxation and search for lower states of the perfect supercell, in the DFT code (190 atoms): 35 s on one H200.", "HSE06 relaxation and search for lower states, in the DFT code, 3 runs (191 atoms): 1,254 to 3,948 s each on 8 vCPUs (Intel Xeon).", "HSE06 relaxations and searches for lower states under strain of the perfect supercell, in the DFT code (190 atoms): 43 s on one H100.", "HSE06 relaxations and searches for lower states under strain of the perfect supercell, in the DFT code, 4 runs (190 atoms): 38 to 74 s each on one H200.", "HSE06 relaxations and searches for lower states under strain, in the DFT code, 3 runs (191 atoms): 145 to 201 s each on one H100.", "DD-r²SCAN relaxation and search for lower states of the perfect supercell, in the DFT code (190 atoms): 36 s on one H200.", "DD-r²SCAN relaxation and search for lower states, in the DFT code, 3 runs (191 atoms): 35 to 45 s each on one H100.", "r²SCAN relaxation and search for lower states of the perfect supercell, in the DFT code (190 atoms): 118 s on 8 vCPUs (AMD EPYC).", "r²SCAN relaxation and search for lower states, in the DFT code, 3 runs (191 atoms): 116 to 701 s each on 8 vCPUs (AMD EPYC, Intel Xeon)."]}